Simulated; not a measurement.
{"material": "Pm-3m ErMg(111) on Pnnm OsAs₂(010)", "family": "metals on semiconductors and insulators", "design": {"substrate": "OsAs2", "film": "ErMg", "fit": 1}, "method": "One abrupt interface between two stoichiometric slabs in vacuum, at 0 K, with the film strained to the substrate. Indices are on the axes of each space group's standard setting. Each crystal was relaxed beforehand in r²SCAN+rVV10 in VASP. The learned potential PET-MAD ranked its faces and endings, and with D3 chose the arrangement, and but for magnetic metals and some other magnets set the film's thinning and inner displacements and each slab's far face, which DFT holds as they are. r²SCAN+rVV10 in our DFT code (PAW, 480 eV, dipole correction) relaxed up to 6 Å on each side of the interface, and the same atoms of each slab alone, for up to three pairs of endings. The values are those of the pair with the highest work of separation less the cost of its two cuts, which is the potential's less what the bare slabs gain in DFT. Band edges are those of the unstrained bulk crystals in HSE06, plus any spin–orbit shift from r²SCAN in VASP, lined up by the atoms' potentials in each slab's middle, and followed to the interface along any field there.", "check_against_measurements": {"summary": "The barriers were compared with published measurements on 249 pairs, whatever face was measured and with a pair's two barriers related by its measured gap, and were 0.45 eV off for electrons and 0.53 for holes (root mean square), with the largest misses on wide gaps. Their differences between two substrates under one metal beat predicting none, though for electrons only narrowly without the gaps of over 5 eV, but those between two metals on one substrate didn't: they were 0.44 eV off against 0.38, though 70% of those measured at 0.2 eV or more had the right sign. The works were compared with those of 62 pairs, mostly from liquid drops on ceramics or glass and then raised by 28% (the median by which the solid metals' calculated surface energies exceed their liquids' measured surface tensions), and were 0.76 J/m² too high on average, most of all on nitrides, SiC and diamond, and their differences were worse than predicting none (1.04 against 0.54 J/m²). The dipole is unchecked. Where two metals' barriers were calculated to differ by 0.65 eV or more, the measured difference was typically a third of that, so a ranking of metals is the calculation's, and may not hold in real contacts. The 25 electron barriers that were calculated at 0.6 eV or less, with 1.5 eV or more for holes, were 0.5 eV too low on average. About a fifth of the library was added after this comparison: most of its magnets, ordered alloys and semimetals, every crystal of over 24 atoms, and those with Pr, Nd or a noble gas. Eleven electron barriers with those metals, seven of them Cr's, were then 0.77 eV off, or 0.43 without Cr on BN, which was 2.2 eV too low. Three more were stopped unfinished.", "properties": {"electron barrier": {"bar": "missed, with an error in a change of substrate of 0.63 eV, against a bar of 0.40 and 1.31 for predicting no change", "least_change_taken_as_resolved": "0.65 eV"}, "hole barrier": {"bar": "missed, with an error in a change of substrate of 0.80 eV, against a bar of 0.40 and 1.71 for predicting no change", "least_change_taken_as_resolved": "0.8 eV"}}, "failed": {"a barrier's change between two metals on one substrate": "an error of 0.44 eV, against a bar of 0.40 and 0.38 for predicting no change", "work of separation": "an error in a change of 1.04 J/m², against a bar of 0.45 and 0.54 for predicting no change"}}, "known_limit": "Against measurements of liquid metals on crystals with a gap, this method's works of separation did worse than predicting no change. They are those of ideal, clean faces, and can be many times the measured ones, above all on diamond, SiC and nitrides. Where our DFT code holds a lanthanide's 4f shell in the core, it uses pslibrary's PAW files with an added f projector. That projector was set by agreement with VASP, so a repeat in VASP isn't wholly independent.", "warnings": ["The 4f electrons of Er are held in the core, as for a trivalent atom, by pslibrary's PAW files with an added f projector that was set by agreement with VASP.", "Nothing tests how far the two crystals would react in time, or whether this interface could be grown. Other faces, endings or oxygen contents can give very different values."], "caution": "Some of these results are doubtful; see the notes after them.", "substrate": {"formula": "OsAs2", "space_group": "Pnnm", "lattice_lengths_A": [5.411, 6.197, 3.027], "face": "(010)", "cells_in_the_ending": 1, "outer_planes_before_relaxing": "As, Os at 0.8 Å, As at 1.7 Å", "on_the_relaxed_bare_face": "each element's outermost atom lies at a depth of 0.0 Å for As and 1.0 Å for Os", "hse06_gap_eV": 1.25, "r2scan_rvv10_gap_without_spin_orbit_coupling_eV": 0.81, "spin_orbit_coupling_included": true, "bare_ionisation_energy_eV": 5.85, "bare_electron_affinity_eV": 4.59}, "film": {"formula": "ErMg", "space_group": "Pm-3m", "lattice_lengths_A": [3.749, 3.749, 3.749], "face": "(111)", "cells_in_the_ending": 1, "outer_planes_before_relaxing": "Er, Mg at 1.1 Å, Er at 2.2 Å", "on_the_relaxed_bare_face": "each element's outermost atom lies at a depth of 0.0 Å for Er and 0.9 Å for Mg", "note": "The lattice lengths are the unstrained crystal's, and the bare levels the strained film's.", "bare_work_function_eV": 2.88}, "fit": "2 cells of ErMg(111) on 3 of OsAs₂(010), with [10-1] along [100], in 49.1 Å² and 96 atoms; the film is strained by +2.1% and −1.1% in the plane and +0.0% along its normal", "values": {"electron_barrier_eV": 0.31, "hole_barrier_eV": 0.94, "work_of_separation_J_per_m2": 3.64, "shortest_distance_across_A": 2.62, "interface_dipole_eV": -2.03}, "standard_errors": {}, "definitions": {"electron_barrier_eV": "The substrate's conduction edge less the Fermi level.", "hole_barrier_eV": "The Fermi level less the substrate's valence edge.", "work_of_separation_J_per_m2": "The energy to part the interface into two relaxed slabs, with the film still strained.", "shortest_distance_across_A": "The shortest distance between an atom of the substrate and one of the film.", "interface_dipole_eV": "How far joining raises the film's levels against the substrate's, from where a common vacuum level puts them."}, "search": ["the learned potential PET-MAD, with D3's dispersion, relaxed 32 placings of 2 pairs of endings, and has a work of separation of 3.73 J/m² for this one", "OsAs₂ ends, before relaxing and in one cell of its face, in As, Os at 0.8 Å, As at 1.7 Å", "ErMg ends, before relaxing and in one cell of its face, in Er, Mg at 1.1 Å, Er at 2.2 Å", "the potential has no spin, and was given Y in place of Er"], "other_endings": ["in the same DFT with ErMg ending in Mg, Er at 1.1 Å, Mg at 2.2 Å, which ranks 1.28 J/m² behind: electron barrier 0.25 eV, hole barrier 1.00 eV, dipole −1.32 eV and work of separation 2.36 J/m², with a bare work function of 3.53 eV for ErMg and Mg–As nearest across (its joined cell's furthest atom, of Er, moved 1.04 Å)"], "bonding": "shortest distance across 2.62 Å (Er–As, the film's atom first); contacts within 1.17 times their covalent radii and 0.7 Å of both atoms' shortest: Er–As 24.4 per nm² at 2.62–3.29 Å, Mg–As 8.1 per nm² at 2.84–2.94 Å, Er–Os 8.1 per nm² at 2.87–3.20 Å, Mg–Os 4.1 per nm² at 2.91–2.98 Å", "structure": {"cell_A": [[0.0, 5.411, 0.0], [-9.082, 0.0, 0.0], [0.0, 0.0, 50.4]], "symbols": "As Os As As Os As As Os As As Os As As Os As As Os As As Os As As Os As As Os As As Os As As Os As As Os As As Os As As Os As As Os As As Os As As Os As As Os As As Os As As Os As As Os As As Os As As Os As As Os As Mg Er Mg Er Mg Er Mg Er Mg Er Mg Er Mg Er Mg Er Mg Er Mg Er Mg Er Mg Er", "substrate_atoms": 72, "positions_from_the_learned_potential_A": [[-6.06, 4.47, 6.93], [-4.54, 2.79, 7.94], [-6.05, 0.96, 8.63], [-4.54, 3.62, 10.12], [-6.05, 0.01, 10.92], [-4.54, 1.75, 11.76], [-6.05, 4.49, 13.18], [-4.54, 2.71, 14.01], [-6.05, 0.92, 14.84], [-4.54, 3.63, 16.28], [-6.05, 0.0, 17.11], [-4.54, 1.78, 17.94], [-6.05, 4.49, 19.38], [-4.54, 2.71, 20.21], [-6.05, 0.92, 21.04], [-4.54, 3.63, 22.48], [-6.05, 0.0, 23.31], [-4.54, 1.78, 24.14], [-6.06, 4.49, 25.6], [-4.55, 2.7, 26.45], [-6.06, 0.92, 27.3], [-4.58, 3.7, 28.71], [-6.11, 0.04, 29.64], [-4.4, 1.67, 30.58], [-3.03, 4.47, 6.93], [-1.52, 2.79, 7.94], [-3.03, 0.96, 8.63], [-1.51, 3.62, 10.12], [-3.03, 0.01, 10.92], [-1.51, 1.75, 11.76], [-3.03, 4.49, 13.18], [-1.51, 2.71, 14.01], [-3.03, 0.92, 14.84], [-1.51, 3.63, 16.28], [-3.03, 0.0, 17.11], [-1.51, 1.78, 17.94], [-3.03, 4.49, 19.38], [-1.51, 2.71, 20.21], [-3.03, 0.92, 21.04], [-1.51, 3.63, 22.48], [-3.03, 0.0, 23.31], [-1.51, 1.78, 24.14], [-3.05, 4.48, 25.56], [-1.51, 2.71, 26.34], [-3.04, 0.93, 27.23], [-1.49, 3.83, 28.38], [-2.96, 5.36, 29.46], [-1.52, 5.08, 31.52], [-0.0, 4.47, 6.93], [-7.57, 2.79, 7.94], [-9.08, 0.96, 8.63], [-7.57, 3.62, 10.12], [-9.08, 0.01, 10.92], [-7.57, 1.75, 11.76], [0.0, 4.49, 13.18], [-7.57, 2.71, 14.01], [0.0, 0.92, 14.84], [-7.57, 3.63, 16.28], [0.0, 0.0, 17.11], [-7.57, 1.78, 17.94], [0.0, 4.49, 19.38], [-7.57, 2.71, 20.21], [0.0, 0.92, 21.04], [-7.57, 3.63, 22.48], [0.0, 0.0, 23.31], [-7.57, 1.78, 24.14], [-9.06, 4.48, 25.55], [-7.56, 2.71, 26.43], [-9.06, 0.92, 27.23], [-7.56, 3.66, 28.7], [-0.03, 5.38, 29.48], [-7.67, 1.81, 30.41], [-6.36, 1.5, 43.47], [-7.83, 4.21, 42.43], [-0.24, 1.5, 41.64], [-6.28, 1.51, 40.41], [-7.77, 4.22, 39.24], [-0.18, 1.51, 38.2], [-6.24, 1.51, 37.12], [-7.63, 4.22, 35.84], [-0.13, 1.49, 34.89], [-6.36, 1.51, 33.13], [-7.79, 4.29, 31.8], [-1.4, 2.41, 30.65], [-1.82, 4.21, 43.47], [-3.29, 1.5, 42.43], [-4.78, 4.21, 41.64], [-1.74, 4.21, 40.41], [-3.23, 1.51, 39.24], [-4.72, 4.22, 38.2], [-1.69, 4.22, 37.12], [-3.23, 1.52, 36.13], [-4.62, 4.25, 34.86], [-1.53, 4.17, 34.08], [-3.09, 1.45, 33.13], [-4.43, 4.21, 31.68]], "relaxed_positions_A": [[-6.06, 4.47, 6.93], [-4.54, 2.79, 7.94], [-6.05, 0.96, 8.63], [-4.54, 3.62, 10.12], [-6.05, 0.01, 10.92], [-4.54, 1.75, 11.76], [-6.05, 4.49, 13.18], [-4.54, 2.71, 14.01], [-6.05, 0.92, 14.84], [-4.54, 3.63, 16.28], [-6.05, 0.0, 17.11], [-4.54, 1.78, 17.94], [-6.05, 4.49, 19.38], [-4.54, 2.71, 20.21], [-6.05, 0.92, 21.04], [-4.54, 3.63, 22.48], [-6.05, 0.0, 23.31], [-4.54, 1.78, 24.14], [-6.05, 4.5, 25.6], [-4.55, 2.71, 26.45], [-6.05, 0.93, 27.3], [-4.56, 3.73, 28.7], [-6.12, 0.04, 29.66], [-4.38, 1.7, 30.54], [-3.03, 4.47, 6.93], [-1.52, 2.79, 7.94], [-3.03, 0.96, 8.63], [-1.51, 3.62, 10.12], [-3.03, 0.01, 10.92], [-1.51, 1.75, 11.76], [-3.03, 4.49, 13.18], [-1.51, 2.71, 14.01], [-3.03, 0.92, 14.84], [-1.51, 3.63, 16.28], [-3.03, 0.0, 17.11], [-1.51, 1.78, 17.94], [-3.03, 4.49, 19.38], [-1.51, 2.71, 20.21], [-3.03, 0.92, 21.04], [-1.51, 3.63, 22.48], [-3.03, 0.0, 23.31], [-1.51, 1.78, 24.14], [-3.03, 4.49, 25.57], [-1.51, 2.71, 26.34], [-3.02, 0.93, 27.24], [-1.5, 3.66, 28.52], [-2.94, 5.37, 29.49], [-1.5, 5.07, 31.51], [-0.0, 4.47, 6.93], [-7.57, 2.79, 7.94], [-9.08, 0.96, 8.63], [-7.57, 3.62, 10.12], [-9.08, 0.01, 10.92], [-7.57, 1.75, 11.76], [0.0, 4.49, 13.18], [-7.57, 2.71, 14.01], [0.0, 0.92, 14.84], [-7.57, 3.63, 16.28], [0.0, 0.0, 17.11], [-7.57, 1.78, 17.94], [0.0, 4.49, 19.38], [-7.57, 2.71, 20.21], [0.0, 0.92, 21.04], [-7.57, 3.63, 22.48], [0.0, 0.0, 23.31], [-7.57, 1.78, 24.14], [-9.07, 4.48, 25.56], [-7.55, 2.7, 26.42], [-9.07, 0.92, 27.24], [-7.56, 3.67, 28.7], [-0.02, 5.36, 29.5], [-7.67, 1.81, 30.35], [-6.47, 1.53, 43.38], [-7.94, 4.24, 42.34], [-0.35, 1.53, 41.55], [-6.39, 1.54, 40.32], [-7.88, 4.25, 39.15], [-0.29, 1.54, 38.11], [-6.35, 1.54, 37.03], [-7.73, 4.23, 35.79], [-0.2, 1.52, 34.82], [-6.36, 1.54, 33.15], [-7.78, 4.33, 31.87], [-1.36, 2.4, 30.81], [-1.93, 4.24, 43.38], [-3.4, 1.53, 42.34], [-4.89, 4.24, 41.55], [-1.85, 4.24, 40.32], [-3.34, 1.54, 39.15], [-4.83, 4.25, 38.11], [-1.8, 4.25, 37.03], [-3.35, 1.55, 36.06], [-4.73, 4.25, 34.84], [-1.64, 4.21, 34.06], [-3.16, 1.47, 33.09], [-4.46, 4.22, 31.64]], "largest_force_eV_per_A": 0.031}, "notes_on_the_results": {"warnings": ["The joined cell has rearranged, moving an atom of As in OsAs₂ by 2.4 Å and an atom of Er in ErMg by 1.6 Å, and another search could end elsewhere.", "The crystals have begun to react or mix, and the values include that. These atoms have lost at least half of their shortest bonds to their own crystal, and are bonded to the other: 1 Er of ErMg (from Mg to As).", "In the joined cell, through much of the slab of ErMg, some distances between neighbours have changed by about 0.3 Å beyond any strain, so it may no longer have the structure that is named."]}, "run_times": ["structure search with the learned potential PET-MAD and D3 (96 atoms): 180 s on 16 vCPUs (AMD EPYC).", "r²SCAN+rVV10 potentials and edges of a bulk crystal in our DFT code (6 atoms): 11 s on 16 vCPUs (Intel Xeon).", "HSE06 band edges of a bulk crystal in our DFT code (6 atoms): 9 s on 16 vCPUs (AMD EPYC).", "r²SCAN+rVV10 relaxation of a slab in our DFT code, 5 runs (24 to 96 atoms): 43 to 825 s each on 16 vCPUs (Intel Xeon).", "r²SCAN+rVV10 single point of a slab in our DFT code, 5 runs (24 to 96 atoms): 35 to 491 s each on 16 vCPUs (Intel Xeon)."]}